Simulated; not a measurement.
{"material": "Im-3m Nb(110) on Pnma YAlO₃(001)", "family": "metals on semiconductors and insulators", "design": {"substrate": "YAlO3", "film": "Nb", "fit": 1}, "method": "One abrupt interface between two stoichiometric slabs in vacuum, at 0 K, with the film strained to the substrate. Indices are on the axes of each space group's standard setting. Each crystal was relaxed beforehand in r²SCAN+rVV10 in VASP. The learned potential PET-MAD ranked its faces and endings, and with D3 chose the arrangement, and but for magnetic metals and some other magnets set the film's thinning and inner displacements and each slab's far face, which DFT holds as they are. r²SCAN+rVV10 in our DFT code (PAW, 480 eV, dipole correction) relaxed up to 6 Å on each side of the interface, and the same atoms of each slab alone, for up to three pairs of endings. The values are those of the pair with the highest work of separation less the cost of its two cuts, which is the potential's less what the bare slabs gain in DFT. Band edges are those of the unstrained bulk crystals in HSE06, plus any spin–orbit shift from r²SCAN in VASP, lined up by the atoms' potentials in each slab's middle, and followed to the interface along any field there.", "check_against_measurements": {"summary": "The barriers were compared with published measurements on 249 pairs, whatever face was measured and with a pair's two barriers related by its measured gap, and were 0.45 eV off for electrons and 0.53 for holes (root mean square), with the largest misses on wide gaps. Their differences between two substrates under one metal beat predicting none, though for electrons only narrowly without the gaps of over 5 eV, but those between two metals on one substrate didn't: they were 0.44 eV off against 0.38, though 70% of those measured at 0.2 eV or more had the right sign. The works were compared with those of 62 pairs, mostly from liquid drops on ceramics or glass and then raised by 28% (the median by which the solid metals' calculated surface energies exceed their liquids' measured surface tensions), and were 0.76 J/m² too high on average, most of all on nitrides, SiC and diamond, and their differences were worse than predicting none (1.04 against 0.54 J/m²). The dipole is unchecked. Where two metals' barriers were calculated to differ by 0.65 eV or more, the measured difference was typically a third of that, so a ranking of metals is the calculation's, and may not hold in real contacts. The 25 electron barriers that were calculated at 0.6 eV or less, with 1.5 eV or more for holes, were 0.5 eV too low on average. About a fifth of the library was added after this comparison: most of its magnets, ordered alloys and semimetals, every crystal of over 24 atoms, and those with Pr, Nd or a noble gas. Eleven electron barriers with those metals, seven of them Cr's, were then 0.77 eV off, or 0.43 without Cr on BN, which was 2.2 eV too low. Three more were stopped unfinished.", "properties": {"electron barrier": {"bar": "missed, with an error in a change of substrate of 0.63 eV, against a bar of 0.40 and 1.31 for predicting no change", "least_change_taken_as_resolved": "0.65 eV"}, "hole barrier": {"bar": "missed, with an error in a change of substrate of 0.80 eV, against a bar of 0.40 and 1.71 for predicting no change", "least_change_taken_as_resolved": "0.8 eV"}}, "failed": {"a barrier's change between two metals on one substrate": "an error of 0.44 eV, against a bar of 0.40 and 0.38 for predicting no change", "work of separation": "an error in a change of 1.04 J/m², against a bar of 0.45 and 0.54 for predicting no change"}}, "known_limit": "Against measurements of liquid metals on crystals with a gap, this method's works of separation did worse than predicting no change. They are those of ideal, clean faces, and can be many times the measured ones, above all on diamond, SiC and nitrides.", "warnings": ["Nothing tests how far the two crystals would react in time, or whether this interface could be grown. Other faces, endings or oxygen contents can give very different values."], "substrate": {"formula": "YAlO3", "space_group": "Pnma", "lattice_lengths_A": [5.308, 7.359, 5.168], "face": "(001)", "cells_in_the_ending": 1, "outer_planes_before_relaxing": "O₂, O at 0.6 Å, Y₂Al₂ at 1.1 Å, O at 1.5 Å", "on_the_relaxed_bare_face": "each element's outermost atom lies at a depth of 0.0 Å for O, 0.8 Å for Y and 1.0 Å for Al", "hse06_gap_eV": 7.36, "r2scan_rvv10_gap_without_spin_orbit_coupling_eV": 6.24, "spin_orbit_coupling_included": true, "bare_ionisation_energy_eV": 7.67, "bare_electron_affinity_eV": 0.32}, "film": {"formula": "Nb", "space_group": "Im-3m", "lattice_lengths_A": [3.294, 3.294, 3.294], "face": "(110)", "cells_in_the_ending": 1, "outer_planes_before_relaxing": "Nb, Nb at 2.3 Å", "note": "The lattice lengths are the unstrained crystal's, and the bare levels the strained film's.", "bare_work_function_eV": 4.8}, "fit": "11 cells of Nb(110) on 2 of YAlO₃(001), with [1-13] along [100], in 78.1 Å² and 195 atoms; the film is strained by −2.8% and −4.8% in the plane and +6.1% along its normal", "values": {"electron_barrier_eV": 2.69, "hole_barrier_eV": 4.66, "work_of_separation_J_per_m2": 2.08, "shortest_distance_across_A": 2.04, "interface_dipole_eV": 1.79}, "standard_errors": {}, "definitions": {"electron_barrier_eV": "The substrate's conduction edge less the Fermi level.", "hole_barrier_eV": "The Fermi level less the substrate's valence edge.", "work_of_separation_J_per_m2": "The energy to part the interface into two relaxed slabs, with the film still strained.", "shortest_distance_across_A": "The shortest distance between an atom of the substrate and one of the film.", "interface_dipole_eV": "How far joining raises the film's levels against the substrate's, from where a common vacuum level puts them."}, "search": ["the learned potential PET-MAD, with D3's dispersion, relaxed 30 placings of 2 pairs of endings, and has a work of separation of 2.26 J/m² for this one", "YAlO₃ ends, before relaxing and in one cell of its face, in O₂, O at 0.6 Å, Y₂Al₂ at 1.1 Å, O at 1.5 Å"], "other_endings": ["in the same DFT with YAlO₃ ending in O, O at 0.5 Å, O at 1.1 Å, Y₂Al₂ at 1.5 Å (the cut goes through a plane of O₂, and leaves it partly filled, with O), which ranks 0.15 J/m² behind: electron barrier 2.61 eV, hole barrier 4.75 eV, dipole +1.35 eV and work of separation 2.07 J/m², with a bare ionisation energy of 8.20 eV for YAlO₃ and Nb–O nearest across (its joined cell's furthest atom, of O, moved 0.69 Å)"], "bonding": "shortest distance across 2.04 Å (Nb–O, the film's atom first); contacts within 1.17 times their covalent radii and 0.7 Å of both atoms' shortest: Nb–O 14.1 per nm² at 2.04–2.44 Å, Nb–Al 2.6 per nm² at 2.94–2.95 Å, Nb–Y 2.6 per nm² at 2.95–3.23 Å", "structure": {"cell_A": [[5.308, 0.0, 0.0], [0.0, 14.717, 0.0], [0.0, 0.0, 43.2]], "symbols": "O O O Y Al Al Y O O O O O O Y Al Al Y O O O O O O Y Al Al Y O O O O O O Y Al Al Y O O O O O O Y Al Al Y O O O O O O Y Al Al Y O O O O O O Y Al Al Y O O O O O O Y Al Al Y O O O O O O Y Al Al Y O O O O O O Y Al Al Y O O O O O O Y Al Al Y O O O O O O Y Al Al Y O O O O O O Y Al Al Y O O O O O O Y Al Al Y O O O Nb Nb Nb Nb Nb Nb Nb Nb Nb Nb Nb Nb Nb Nb Nb Nb Nb Nb Nb Nb Nb Nb Nb Nb Nb Nb Nb Nb Nb Nb Nb Nb Nb Nb Nb Nb Nb Nb Nb Nb Nb Nb Nb Nb Nb Nb Nb Nb Nb Nb Nb Nb Nb Nb Nb", "substrate_atoms": 140, "positions_from_the_learned_potential_A": [[1.72, 3.55, 7.13], [1.72, 0.13, 7.13], [0.02, 5.52, 7.67], [2.77, 1.84, 7.96], [0.16, 14.67, 8.09], [0.16, 3.72, 8.09], [2.43, 5.52, 7.93], [5.1, 1.84, 8.16], [3.79, 3.95, 9.05], [3.79, 7.08, 9.05], [1.08, 3.96, 9.64], [1.08, 7.08, 9.64], [2.51, 1.84, 10.17], [5.02, 5.52, 10.52], [2.66, 0.0, 10.61], [2.66, 3.68, 10.61], [0.25, 1.84, 10.66], [2.79, 5.52, 11.03], [4.21, 3.34, 11.68], [4.21, 0.34, 11.68], [1.57, 3.35, 12.15], [1.57, 0.33, 12.15], [0.11, 5.52, 12.76], [2.93, 1.84, 13.13], [0.0, 0.0, 13.19], [0.0, 3.68, 13.19], [2.38, 5.52, 13.25], [5.2, 1.84, 13.62], [3.75, 4.0, 14.26], [3.75, 7.04, 14.26], [1.1, 4.0, 14.71], [1.1, 7.04, 14.71], [2.54, 1.84, 15.35], [5.03, 5.52, 15.72], [2.65, 0.0, 15.78], [2.65, 3.68, 15.78], [0.28, 1.84, 15.84], [2.77, 5.52, 16.21], [4.21, 3.36, 16.84], [4.21, 0.32, 16.84], [1.56, 3.36, 17.3], [1.56, 0.32, 17.3], [0.11, 5.52, 17.93], [2.93, 1.84, 18.3], [0.0, 0.0, 18.36], [0.0, 3.68, 18.36], [2.38, 5.52, 18.42], [5.2, 1.84, 18.79], [3.75, 3.99, 19.45], [3.77, 7.04, 19.46], [1.09, 4.0, 19.9], [1.1, 7.04, 19.9], [2.51, 1.85, 20.56], [5.04, 5.52, 20.89], [2.64, 14.71, 20.94], [2.64, 3.68, 20.95], [0.23, 1.84, 21.0], [2.77, 5.52, 21.35], [4.17, 3.38, 22.07], [4.18, 0.31, 22.0], [1.52, 3.39, 22.52], [1.5, 0.31, 22.49], [0.14, 5.52, 23.13], [2.86, 1.81, 23.45], [5.25, 14.69, 23.54], [5.3, 3.68, 23.58], [2.43, 5.51, 23.57], [5.08, 1.83, 23.94], [3.8, 4.06, 24.77], [3.93, 7.07, 24.81], [1.72, 10.91, 7.13], [1.72, 7.49, 7.13], [0.02, 12.88, 7.67], [2.77, 9.2, 7.96], [0.16, 7.31, 8.09], [0.16, 11.08, 8.09], [2.43, 12.88, 7.93], [5.1, 9.2, 8.16], [3.79, 11.31, 9.05], [3.79, 14.44, 9.05], [1.08, 11.32, 9.64], [1.08, 14.44, 9.64], [2.51, 9.2, 10.17], [5.02, 12.88, 10.52], [2.66, 7.36, 10.61], [2.66, 11.04, 10.61], [0.25, 9.2, 10.66], [2.79, 12.88, 11.03], [4.21, 10.7, 11.68], [4.21, 7.7, 11.68], [1.57, 10.71, 12.15], [1.57, 7.69, 12.15], [0.11, 12.88, 12.76], [2.93, 9.2, 13.13], [0.0, 7.36, 13.19], [0.0, 11.04, 13.19], [2.38, 12.88, 13.25], [5.2, 9.2, 13.62], [3.75, 11.36, 14.26], [3.75, 14.4, 14.26], [1.1, 11.36, 14.71], [1.1, 14.4, 14.71], [2.54, 9.2, 15.35], [5.03, 12.88, 15.72], [2.65, 7.36, 15.78], [2.65, 11.04, 15.78], [0.28, 9.2, 15.84], [2.77, 12.88, 16.21], [4.21, 10.72, 16.84], [4.21, 7.68, 16.84], [1.56, 10.72, 17.3], [1.56, 7.68, 17.3], [0.11, 12.88, 17.93], [2.93, 9.2, 18.3], [0.0, 7.36, 18.36], [0.0, 11.04, 18.36], [2.38, 12.88, 18.42], [5.2, 9.2, 18.79], [3.74, 11.36, 19.41], [3.74, 14.41, 19.43], [1.1, 11.35, 19.88], [1.08, 14.41, 19.89], [2.53, 9.19, 20.55], [5.03, 12.87, 20.86], [2.66, 7.35, 20.96], [2.66, 11.04, 20.93], [0.28, 9.18, 20.99], [2.77, 12.88, 21.34], [4.27, 10.71, 21.91], [4.22, 7.69, 22.09], [1.58, 10.76, 22.48], [1.59, 7.62, 22.53], [0.13, 12.89, 23.1], [2.94, 9.24, 23.47], [0.05, 7.38, 23.58], [0.0, 11.06, 23.49], [2.41, 12.87, 23.58], [0.06, 9.24, 23.98], [3.69, 11.23, 24.28], [3.62, 14.48, 24.55], [2.91, 5.61, 36.07], [4.36, 6.28, 33.73], [2.91, 5.61, 31.26], [4.33, 6.27, 28.8], [2.95, 5.67, 26.46], [3.39, 8.28, 36.07], [4.84, 8.95, 33.73], [3.39, 8.28, 31.26], [4.78, 8.96, 28.78], [3.18, 8.32, 26.5], [0.49, 6.94, 36.07], [1.94, 7.62, 33.73], [0.5, 6.94, 31.26], [1.88, 7.63, 28.84], [0.4, 6.9, 26.41], [3.87, 10.96, 36.07], [0.01, 11.63, 33.73], [3.88, 10.96, 31.26], [5.29, 11.62, 28.82], [3.72, 10.99, 26.28], [0.98, 9.62, 36.07], [2.43, 10.29, 33.73], [0.98, 9.62, 31.26], [2.37, 10.29, 28.82], [0.78, 9.52, 26.14], [4.35, 13.63, 36.07], [0.5, 14.3, 33.73], [4.36, 13.63, 31.26], [0.56, 14.34, 28.79], [4.49, 13.68, 26.41], [1.46, 12.3, 36.07], [2.91, 12.97, 33.73], [1.46, 12.3, 31.26], [2.94, 12.99, 28.81], [1.34, 12.21, 26.58], [4.84, 1.59, 36.07], [0.98, 2.26, 33.73], [4.84, 1.59, 31.26], [1.05, 2.26, 28.76], [5.14, 1.64, 26.09], [1.94, 0.25, 36.07], [3.39, 0.93, 33.73], [1.95, 0.25, 31.26], [3.47, 0.93, 28.72], [2.12, 0.22, 26.26], [0.01, 4.27, 36.07], [1.46, 4.94, 33.73], [0.02, 4.27, 31.26], [1.49, 4.92, 28.84], [0.15, 4.28, 26.39], [2.42, 2.93, 36.07], [3.87, 3.6, 33.73], [2.43, 2.93, 31.26], [3.93, 3.57, 28.77], [2.58, 3.01, 26.35]], "relaxed_positions_A": [[1.72, 3.55, 7.13], [1.72, 0.13, 7.13], [0.02, 5.52, 7.67], [2.77, 1.84, 7.96], [0.16, 14.67, 8.09], [0.16, 3.72, 8.09], [2.43, 5.52, 7.93], [5.1, 1.84, 8.16], [3.79, 3.95, 9.05], [3.79, 7.08, 9.05], [1.08, 3.96, 9.64], [1.08, 7.08, 9.64], [2.51, 1.84, 10.17], [5.02, 5.52, 10.52], [2.66, 0.0, 10.61], [2.66, 3.68, 10.61], [0.25, 1.84, 10.66], [2.79, 5.52, 11.03], [4.21, 3.34, 11.68], [4.21, 0.34, 11.68], [1.57, 3.35, 12.15], [1.57, 0.33, 12.15], [0.11, 5.52, 12.76], [2.93, 1.84, 13.13], [0.0, 0.0, 13.19], [0.0, 3.68, 13.19], [2.38, 5.52, 13.25], [5.2, 1.84, 13.62], [3.75, 4.0, 14.26], [3.75, 7.04, 14.26], [1.1, 4.0, 14.71], [1.1, 7.04, 14.71], [2.54, 1.84, 15.35], [5.03, 5.52, 15.72], [2.65, 0.0, 15.78], [2.65, 3.68, 15.78], [0.28, 1.84, 15.84], [2.77, 5.52, 16.21], [4.21, 3.36, 16.84], [4.21, 0.32, 16.84], [1.56, 3.36, 17.3], [1.56, 0.32, 17.3], [0.11, 5.52, 17.93], [2.93, 1.84, 18.3], [0.0, 0.0, 18.36], [0.0, 3.68, 18.36], [2.38, 5.52, 18.42], [5.2, 1.84, 18.79], [3.75, 3.99, 19.43], [3.76, 7.04, 19.44], [1.09, 4.0, 19.89], [1.1, 7.04, 19.89], [2.52, 1.85, 20.53], [5.04, 5.52, 20.89], [2.64, 14.71, 20.94], [2.64, 3.68, 20.95], [0.24, 1.84, 21.01], [2.77, 5.52, 21.33], [4.17, 3.4, 22.06], [4.18, 0.31, 21.99], [1.53, 3.39, 22.5], [1.51, 0.33, 22.49], [0.14, 5.52, 23.12], [2.84, 1.81, 23.51], [5.23, 14.7, 23.51], [5.28, 3.69, 23.55], [2.45, 5.51, 23.55], [5.08, 1.84, 23.95], [3.8, 4.06, 24.79], [3.99, 7.06, 24.82], [1.72, 10.91, 7.13], [1.72, 7.49, 7.13], [0.02, 12.88, 7.67], [2.77, 9.2, 7.96], [0.16, 7.31, 8.09], [0.16, 11.08, 8.09], [2.43, 12.88, 7.93], [5.1, 9.2, 8.16], [3.79, 11.31, 9.05], [3.79, 14.44, 9.05], [1.08, 11.32, 9.64], [1.08, 14.44, 9.64], [2.51, 9.2, 10.17], [5.02, 12.88, 10.52], [2.66, 7.36, 10.61], [2.66, 11.04, 10.61], [0.25, 9.2, 10.66], [2.79, 12.88, 11.03], [4.21, 10.7, 11.68], [4.21, 7.7, 11.68], [1.57, 10.71, 12.15], [1.57, 7.69, 12.15], [0.11, 12.88, 12.76], [2.93, 9.2, 13.13], [0.0, 7.36, 13.19], [0.0, 11.04, 13.19], [2.38, 12.88, 13.25], [5.2, 9.2, 13.62], [3.75, 11.36, 14.26], [3.75, 14.4, 14.26], [1.1, 11.36, 14.71], [1.1, 14.4, 14.71], [2.54, 9.2, 15.35], [5.03, 12.88, 15.72], [2.65, 7.36, 15.78], [2.65, 11.04, 15.78], [0.28, 9.2, 15.84], [2.77, 12.88, 16.21], [4.21, 10.72, 16.84], [4.21, 7.68, 16.84], [1.56, 10.72, 17.3], [1.56, 7.68, 17.3], [0.11, 12.88, 17.93], [2.93, 9.2, 18.3], [0.0, 7.36, 18.36], [0.0, 11.04, 18.36], [2.38, 12.88, 18.42], [5.2, 9.2, 18.79], [3.74, 11.35, 19.39], [3.74, 14.41, 19.41], [1.1, 11.35, 19.87], [1.09, 14.41, 19.89], [2.54, 9.19, 20.52], [5.03, 12.87, 20.87], [2.67, 7.36, 20.96], [2.67, 11.04, 20.93], [0.29, 9.19, 21.0], [2.77, 12.88, 21.34], [4.27, 10.72, 21.9], [4.22, 7.67, 22.06], [1.58, 10.74, 22.47], [1.6, 7.63, 22.52], [0.13, 12.89, 23.09], [2.93, 9.24, 23.53], [0.03, 7.38, 23.53], [0.0, 11.04, 23.47], [2.41, 12.86, 23.6], [0.03, 9.22, 23.97], [3.71, 11.24, 24.29], [3.62, 14.49, 24.55], [2.92, 5.62, 36.13], [4.37, 6.29, 33.78], [2.93, 5.62, 31.32], [4.34, 6.29, 28.86], [2.96, 5.64, 26.45], [3.4, 8.3, 36.13], [4.85, 8.97, 33.78], [3.41, 8.3, 31.32], [4.8, 8.97, 28.83], [3.17, 8.28, 26.52], [0.51, 6.96, 36.13], [1.96, 7.63, 33.78], [0.51, 6.96, 31.32], [1.89, 7.62, 28.87], [0.42, 6.9, 26.42], [3.89, 10.97, 36.13], [0.03, 11.65, 33.78], [3.89, 10.97, 31.32], [5.29, 11.64, 28.85], [3.67, 10.98, 26.31], [0.99, 9.64, 36.13], [2.44, 10.31, 33.78], [1.0, 9.64, 31.32], [2.38, 10.28, 28.86], [0.79, 9.58, 26.21], [4.37, 13.65, 36.13], [0.51, 14.32, 33.78], [4.37, 13.65, 31.32], [0.56, 14.35, 28.85], [4.5, 13.69, 26.4], [1.47, 12.31, 36.13], [2.92, 12.98, 33.78], [1.48, 12.31, 31.32], [2.94, 12.99, 28.85], [1.37, 12.23, 26.59], [4.85, 1.61, 36.13], [0.99, 2.28, 33.78], [4.86, 1.61, 31.32], [1.05, 2.28, 28.82], [5.1, 1.63, 26.16], [1.96, 0.27, 36.13], [3.41, 0.94, 33.78], [1.96, 0.27, 31.32], [3.48, 0.93, 28.8], [2.13, 0.26, 26.34], [0.03, 4.28, 36.13], [1.48, 4.96, 33.78], [0.03, 4.28, 31.32], [1.5, 4.94, 28.86], [0.16, 4.3, 26.41], [2.44, 2.95, 36.13], [3.89, 3.62, 33.78], [2.44, 2.95, 31.32], [3.93, 3.6, 28.85], [2.55, 3.02, 26.4]], "largest_force_eV_per_A": 0.009}, "run_times": ["structure search with the learned potential PET-MAD and D3 (195 atoms): 416 s on 16 vCPUs (Intel Xeon).", "r²SCAN+rVV10 potentials and edges of a bulk crystal in our DFT code (20 atoms): 11 s on 16 vCPUs (AMD EPYC).", "HSE06 band edges of a bulk crystal in our DFT code (20 atoms): 8 s on 16 vCPUs (AMD EPYC).", "r²SCAN+rVV10 relaxation of a slab in our DFT code, 5 runs (55 to 195 atoms): 41 to 1,431 s each on 16 vCPUs (Intel Xeon).", "r²SCAN+rVV10 single point of a slab in our DFT code, 5 runs (55 to 195 atoms): 33 to 634 s each on 16 vCPUs (Intel Xeon)."]}